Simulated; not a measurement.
{"formula": "La3ZnGaSe7", "space_group": "P6_3", "property": "Bader charges", "method": {"name": "r²SCAN+rVV10, with Bader's analysis of the density", "program": "our DFT code", "known_error": "In our tests on over 100 crystals, our DFT code's and VASP's mean charges of an element differed by 0.01 e in the median, and by about 0.3 e at most, in perchlorates, where our DFT code's match a calculation with all the electrons."}, "notes": ["A Bader charge is not an oxidation state: in a salt it's usually smaller, and in an alloy it also counts how the atoms share the space.", "Our own script averages the atoms' charges, and gives any maximum of the density on a bond between two like atoms of a non-metal or metalloid to those atoms.", "The remaining notes are on the crystal's structure and ground state.", "The gap in r²SCAN+rVV10 is typically 20 to 30% too narrow, by our tests."], "structure": {"cell": {"a": 10.616, "c": 6.366}, "sites": [["La", "6c", 0.1458, 0.3744, 0], ["Zn", "2a", 0, 0, 0.4359], ["Ga", "2b", "1/3", "2/3", 0.5872], ["Se", "2b", "1/3", "2/3", 0.2146], ["Se", "6c", 0.0934, 0.5736, 0.7328], ["Se", "6c", 0.1007, 0.2547, 0.4677]], "relaxed_in": "r²SCAN+rVV10", "starting_structure": "a guess, made by putting other elements into another crystal's structure, and relaxing or resizing it with learned potentials"}, "values": {"mean_charges_e": {"La": 1.87, "Zn": 0.64, "Ga": 1.07, "Se": -1.05}, "mean_basin_volumes_Å3": {"La": 21.7, "Zn": 14.6, "Ga": 13.4, "Se": 31.1}}, "ground_state": {"method": "r²SCAN+rVV10", "program": "our DFT code", "energy_above_hull_meV_per_atom": 0, "magnetic_order": "none"}, "run_times": {"this_property": ["Our DFT code, r²SCAN+rVV10 single point with Bader charges (24 atoms, 96 k-points): 41 s on 16 vCPUs (AMD EPYC)."]}}